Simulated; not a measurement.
{"material": "Pna2₁ BiInO₃(010) on Fd-3m MgRh₂O₄(110)", "family": "junctions of semiconductors and insulators", "design": {"substrate": "MgRh2O4", "film": "BiInO3", "fit": 1}, "method": "One abrupt interface between two stoichiometric slabs in vacuum, at 0 K, with the film strained to the substrate. Indices are on the axes of each space group's standard setting. Each crystal was relaxed beforehand in r²SCAN+rVV10 in VASP. The learned potential PET-MAD ranked its faces and endings, and with D3 chose the arrangement, and but for magnetic metals and some other magnets set the film's thinning and inner displacements and each slab's far face, which DFT holds as they are. r²SCAN+rVV10 in our DFT code (PAW, 480 eV, dipole correction) relaxed up to 6 Å on each side of the interface, and the same atoms of each slab alone, for up to three pairs of endings. The values are those of the pair with the highest work of separation less the cost of its two cuts, which is the potential's less what the bare slabs gain in DFT. Band edges are those of the unstrained bulk crystals in HSE06, plus any spin–orbit shift, lined up by the atoms' potentials in each slab's middle, and followed to the interface along any field there. The spin–orbit shifts of BiInO₃ are HSE06's own, on that build. They're how far the whole zone's edges move, against the mean potential, when the coupling is turned on. The spin–orbit shifts of MgRh₂O₄ are from r²SCAN in VASP.", "check_against_measurements": {"summary": "The valence offsets were compared with published measurements on 103 pairs, whatever face was measured, and the conduction offsets on 40, many of them derived from measured gaps. They were 0.91 and 0.93 eV off (root mean square). Half of the valence offsets were within 0.38 eV, but 19 missed by over 1 eV, and the worst by 3.9 eV. Sorted afterwards, those with a face that is said to be made neutral by a partly filled plane, or with a warning of a field, did no better than predicting no change, and those with a gap of over 6 eV were about 1.2 eV off. The work and the dipole are unchecked. About a fifth of the library was added after this comparison: most of its magnets, ordered alloys and semimetals, every crystal of over 24 atoms, and those with Pr, Nd or a noble gas.", "properties": {"valence offset": {"bar": "missed, with a mean error in a change of 0.92 eV, against a bar of 0.35 and 1.76 for predicting no change", "least_change_taken_as_resolved": "0.95 eV"}, "conduction offset": {"bar": "missed, with a mean error in a change of 0.70 eV, against a bar of 0.35 and 1.42 for predicting no change", "least_change_taken_as_resolved": "0.95 eV"}}}, "known_limit": "Our DFT code often warns that a k-mesh, which is shifted off Γ, lacks the crystal's symmetry. For 107 bulk crystals with that warning, the HSE06 gaps were within 0.1 eV of VASP's. Its effect on the slabs is untested.", "warnings": ["Nothing tests how far the two crystals would react in time, or whether this interface could be grown. Other faces, endings or oxygen contents can give very different values."], "caution": "Some of these results are doubtful; see the notes after them.", "substrate": {"formula": "MgRh2O4", "space_group": "Fd-3m", "lattice_lengths_A": [8.526, 8.526, 8.526], "face": "(110)", "cells_in_the_ending": 1, "outer_planes_before_relaxing": "RhO₂, Mg₂Rh₂O₄ at 1.6 Å (the cut goes through a plane of Rh₂O₄, and leaves it partly filled, with RhO₂)", "on_the_relaxed_bare_face": "each element's outermost atom lies at a depth of 0.0 Å for O, 0.0 Å for Rh and 1.2 Å for Mg", "hse06_gap_eV": 3.12, "r2scan_rvv10_gap_without_spin_orbit_coupling_eV": 1.57, "spin_orbit_coupling_included": true, "bare_ionisation_energy_eV": 6.23, "bare_electron_affinity_eV": 3.12}, "film": {"formula": "BiInO3", "space_group": "Pna2_1", "lattice_lengths_A": [5.972, 5.618, 8.322], "face": "(010)", "cells_in_the_ending": 1, "outer_planes_before_relaxing": "O₂, O at 0.5 Å, Bi₂In₂ at 1.1 Å, O₂ at 1.9 Å", "on_the_relaxed_bare_face": "each element's outermost atom lies at a depth of 0.0 Å for O, 0.7 Å for Bi and 1.1 Å for In", "note": "The lattice lengths are the unstrained crystal's, and the bare levels the strained film's.", "hse06_gap_eV": 3.68, "r2scan_rvv10_gap_without_spin_orbit_coupling_eV": 3.42, "spin_orbit_coupling_included": true, "bare_ionisation_energy_eV": 6.69, "bare_electron_affinity_eV": 3.01}, "fit": "1 cell of BiInO₃(010) on 1 of MgRh₂O₄(110), with [100] along [1-10], in 51.4 Å² and 182 atoms; the film is strained by +2.5% and +1.0% in the plane and −1.2% along its normal", "values": {"valence_offset_eV": -0.78, "conduction_offset_eV": -0.21, "work_of_separation_J_per_m2": 2.59, "shortest_distance_across_A": 1.97, "interface_dipole_eV": -0.32, "alignment": "staggered (type II), with the lower conduction edge in BiInO₃ and the higher valence edge in MgRh₂O₄"}, "standard_errors": {}, "definitions": {"valence_offset_eV": "The film's valence edge less the substrate's.", "conduction_offset_eV": "The film's conduction edge less the substrate's.", "work_of_separation_J_per_m2": "The energy to part the interface into two relaxed slabs, with the film still strained.", "shortest_distance_across_A": "The shortest distance between an atom of the substrate and one of the film.", "interface_dipole_eV": "How far joining raises the film's levels against the substrate's, from where a common vacuum level puts them."}, "search": ["the learned potential PET-MAD, with D3's dispersion, relaxed 64 placings of 3 pairs of endings, and has a work of separation of 2.56 J/m² for this one", "MgRh₂O₄ ends, before relaxing and in one cell of its face, in RhO₂, Mg₂Rh₂O₄ at 1.6 Å (the cut goes through a plane of Rh₂O₄, and leaves it partly filled, with RhO₂)", "BiInO₃ ends, before relaxing and in one cell of its face, in O₂, O at 0.5 Å, Bi₂In₂ at 1.1 Å, O₂ at 1.9 Å"], "other_endings": ["in the same DFT with MgRh₂O₄ ending in RhO₂, Mg₂Rh₂O₄ at 1.5 Å, Rh₂O₄ at 3.0 Å (the cut goes through a plane of Rh₂O₄, and leaves it partly filled, with RhO₂), which ranks 0.51 J/m² behind: valence offset −0.27 eV, conduction offset +0.29 eV, dipole +0.33 eV and work of separation 2.25 J/m², with a bare ionisation energy of 6.09 eV for MgRh₂O₄ and O–Rh nearest across (its joined cell's furthest atom, of O, moved 1.77 Å; less sure, for next to no gap in the joined cell, states deep in a bare slab's gap, a rearranged joined cell and the start of a reaction or of mixing)", "in the same DFT with MgRh₂O₄ ending in MgRhO₂, Rh₂O₄ at 1.5 Å (the cut goes through a plane of Mg₂Rh₂O₄, and leaves it partly filled, with MgRhO₂), which ranks 0.96 J/m² behind: valence offset −0.61 eV, conduction offset −0.04 eV, dipole +0.25 eV and work of separation 1.79 J/m², with a bare ionisation energy of 5.84 eV for MgRh₂O₄ and O–Mg nearest across (its joined cell's furthest atom, of O, moved 1.12 Å; less sure, for next to no gap in the joined cell, states deep in a bare slab's gap and a rearranged bare slab)"], "bonding": "shortest distance across 1.97 Å (O–Mg, the film's atom first); contacts within 1.17 times their covalent radii and 0.7 Å of both atoms' shortest: O–Mg 1.9 per nm² at 1.97 Å, O–Rh 5.8 per nm² at 2.02–2.14 Å, In–O 3.9 per nm² at 2.12–2.19 Å, Bi–O 1.9 per nm² at 2.23 Å", "structure": {"cell_A": [[6.029, 0.0, 0.0], [0.0, 8.526, 0.0], [0.0, 0.0, 57.6]], "symbols": "O Rh O Mg Mg Rh Rh O O O O O O Rh Rh O O Mg Mg Rh Rh O O O O O O Rh Rh O O Mg Mg Rh Rh O O O O O O Rh Rh O O Mg Mg Rh Rh O O O O O O Rh Rh O O Mg Mg Rh Rh O O O O O O Rh Rh O O Mg Mg Rh Rh O O O O O O Rh Rh O O Mg Mg Rh Rh O O O O O O Rh Rh O O Mg Mg Rh Rh O O O O O Rh O O O O Bi In In Bi O O O O O O Bi In In Bi O O O O O O Bi In In Bi O O O O O O Bi In In Bi O O O O O O Bi In In Bi O O O O O O Bi In In Bi O O O O O O Bi In In Bi O O O", "substrate_atoms": 112, "positions_from_the_learned_potential_A": [[6.02, 0.96, 7.22], [0.0, 7.64, 7.36], [0.0, 5.52, 7.52], [0.0, 2.23, 8.68], [3.02, 8.47, 8.91], [4.5, 5.31, 8.78], [1.54, 5.31, 8.78], [1.4, 7.39, 8.74], [1.58, 3.36, 8.9], [4.63, 7.39, 8.74], [4.45, 3.36, 8.9], [6.03, 5.47, 10.19], [3.02, 5.23, 10.2], [3.02, 3.2, 10.26], [0.0, 7.48, 10.28], [6.03, 1.0, 10.38], [3.02, 1.16, 10.39], [3.02, 6.38, 11.8], [6.03, 4.24, 11.76], [1.5, 1.08, 11.78], [4.53, 1.08, 11.78], [4.41, 3.11, 11.8], [4.64, 7.55, 11.76], [1.62, 3.11, 11.8], [1.39, 7.54, 11.76], [3.01, 1.15, 13.17], [0.0, 0.98, 13.17], [0.0, 7.46, 13.29], [3.01, 3.2, 13.29], [3.01, 5.25, 13.4], [0.0, 5.41, 13.4], [0.0, 2.13, 14.79], [3.01, 0.0, 14.79], [4.52, 5.33, 14.79], [1.51, 5.33, 14.79], [1.39, 7.38, 14.79], [1.62, 3.28, 14.79], [4.64, 7.38, 14.79], [4.41, 3.28, 14.79], [0.0, 5.41, 16.19], [3.01, 5.25, 16.19], [3.01, 3.2, 16.3], [0.0, 7.46, 16.3], [0.0, 0.98, 16.42], [3.01, 1.15, 16.42], [3.01, 6.39, 17.81], [0.0, 4.26, 17.81], [1.51, 1.07, 17.81], [4.52, 1.07, 17.81], [4.41, 3.12, 17.81], [4.64, 7.54, 17.81], [1.62, 3.12, 17.81], [1.39, 7.54, 17.81], [3.01, 1.15, 19.2], [0.0, 0.98, 19.2], [0.0, 7.46, 19.32], [3.01, 3.2, 19.32], [3.01, 5.25, 19.43], [0.0, 5.41, 19.43], [0.0, 2.13, 20.82], [3.01, 0.0, 20.82], [4.52, 5.33, 20.82], [1.51, 5.33, 20.82], [1.39, 7.38, 20.82], [1.62, 3.28, 20.82], [4.64, 7.38, 20.82], [4.41, 3.28, 20.82], [0.0, 5.41, 22.21], [3.01, 5.25, 22.21], [3.01, 3.2, 22.33], [0.0, 7.46, 22.33], [0.0, 0.98, 22.44], [3.01, 1.15, 22.44], [3.01, 6.39, 23.84], [0.0, 4.26, 23.84], [1.51, 1.07, 23.84], [4.52, 1.07, 23.84], [4.41, 3.12, 23.84], [4.64, 7.54, 23.84], [1.62, 3.12, 23.84], [1.39, 7.54, 23.84], [3.01, 1.15, 25.23], [0.0, 0.98, 25.23], [0.0, 7.46, 25.34], [3.01, 3.2, 25.34], [3.01, 5.25, 25.46], [0.0, 5.41, 25.46], [6.03, 2.13, 26.86], [3.02, 8.52, 26.87], [4.52, 5.33, 26.84], [1.5, 5.33, 26.84], [1.41, 7.37, 26.84], [1.61, 3.27, 26.82], [4.64, 7.38, 26.85], [4.4, 3.27, 26.85], [6.02, 5.43, 28.24], [3.01, 5.23, 28.19], [2.97, 3.2, 28.33], [0.01, 7.47, 28.4], [0.0, 0.98, 28.49], [2.97, 1.15, 28.5], [3.07, 6.52, 29.65], [5.97, 4.37, 29.9], [1.46, 1.05, 29.89], [4.52, 1.12, 29.85], [4.33, 3.17, 29.84], [4.6, 7.66, 29.76], [1.52, 3.15, 29.79], [1.43, 7.56, 29.84], [3.01, 1.27, 31.19], [2.91, 3.31, 31.29], [2.89, 5.42, 31.26], [2.74, 1.53, 50.38], [2.5, 4.87, 50.27], [4.01, 7.29, 49.78], [1.85, 6.82, 49.67], [4.33, 0.84, 49.32], [4.32, 5.11, 49.25], [1.26, 2.77, 49.69], [4.64, 3.1, 48.7], [0.33, 0.8, 48.77], [0.1, 5.77, 48.49], [2.83, 5.99, 47.79], [3.32, 0.82, 47.43], [1.61, 3.1, 47.53], [3.87, 2.82, 46.68], [1.16, 5.12, 46.76], [1.22, 0.91, 46.81], [4.6, 7.16, 46.69], [0.85, 7.43, 46.09], [5.18, 5.14, 45.86], [5.49, 1.59, 45.66], [2.4, 1.58, 45.06], [2.16, 5.15, 44.87], [3.9, 7.4, 44.59], [1.55, 7.06, 43.99], [4.18, 0.92, 43.99], [4.18, 5.18, 43.96], [0.79, 2.8, 43.96], [4.47, 3.14, 43.36], [0.17, 0.89, 43.08], [5.96, 5.84, 42.9], [2.94, 5.84, 42.28], [3.18, 0.89, 42.09], [1.45, 3.13, 41.81], [3.8, 2.8, 41.21], [1.17, 5.18, 41.21], [1.16, 0.91, 41.18], [4.56, 7.06, 41.18], [0.88, 7.39, 40.59], [5.18, 5.16, 40.3], [5.42, 1.58, 40.11], [2.4, 1.58, 39.5], [2.16, 5.15, 39.32], [3.9, 7.4, 39.03], [1.55, 7.06, 38.44], [4.18, 0.92, 38.43], [4.18, 5.18, 38.41], [0.79, 2.8, 38.41], [4.47, 3.14, 37.81], [0.17, 0.89, 37.53], [5.96, 5.84, 37.34], [2.97, 5.81, 36.74], [3.21, 0.9, 36.53], [1.53, 3.15, 36.26], [3.69, 2.86, 35.7], [1.21, 5.23, 35.65], [1.2, 0.78, 35.65], [4.66, 7.06, 35.66], [0.84, 7.33, 35.1], [5.2, 5.13, 34.82], [5.58, 1.47, 34.36], [2.3, 1.53, 34.0], [2.15, 5.03, 33.75], [4.02, 7.33, 33.44], [1.37, 6.58, 32.41], [4.02, 0.82, 33.01], [4.24, 5.25, 32.95], [0.59, 2.62, 32.83], [4.36, 3.1, 32.72], [5.98, 1.08, 31.39], [5.96, 5.21, 31.67]], "relaxed_positions_A": [[6.02, 0.96, 7.22], [0.0, 7.64, 7.36], [0.0, 5.52, 7.52], [0.0, 2.23, 8.68], [3.02, 8.47, 8.91], [4.5, 5.31, 8.78], [1.54, 5.31, 8.78], [1.4, 7.39, 8.74], [1.58, 3.36, 8.9], [4.63, 7.39, 8.74], [4.45, 3.36, 8.9], [6.03, 5.47, 10.19], [3.02, 5.23, 10.2], [3.02, 3.2, 10.26], [0.0, 7.48, 10.28], [6.03, 1.0, 10.38], [3.02, 1.16, 10.39], [3.02, 6.38, 11.8], [6.03, 4.24, 11.76], [1.5, 1.08, 11.78], [4.53, 1.08, 11.78], [4.41, 3.11, 11.8], [4.64, 7.55, 11.76], [1.62, 3.11, 11.8], [1.39, 7.54, 11.76], [3.01, 1.15, 13.17], [0.0, 0.98, 13.17], [0.0, 7.46, 13.29], [3.01, 3.2, 13.29], [3.01, 5.25, 13.4], [0.0, 5.41, 13.4], [0.0, 2.13, 14.79], [3.01, 0.0, 14.79], [4.52, 5.33, 14.79], [1.51, 5.33, 14.79], [1.39, 7.38, 14.79], [1.62, 3.28, 14.79], [4.64, 7.38, 14.79], [4.41, 3.28, 14.79], [0.0, 5.41, 16.19], [3.01, 5.25, 16.19], [3.01, 3.2, 16.3], [0.0, 7.46, 16.3], [0.0, 0.98, 16.42], [3.01, 1.15, 16.42], [3.01, 6.39, 17.81], [0.0, 4.26, 17.81], [1.51, 1.07, 17.81], [4.52, 1.07, 17.81], [4.41, 3.12, 17.81], [4.64, 7.54, 17.81], [1.62, 3.12, 17.81], [1.39, 7.54, 17.81], [3.01, 1.15, 19.2], [0.0, 0.98, 19.2], [0.0, 7.46, 19.32], [3.01, 3.2, 19.32], [3.01, 5.25, 19.43], [0.0, 5.41, 19.43], [0.0, 2.13, 20.82], [3.01, 0.0, 20.82], [4.52, 5.33, 20.82], [1.51, 5.33, 20.82], [1.39, 7.38, 20.82], [1.62, 3.28, 20.82], [4.64, 7.38, 20.82], [4.41, 3.28, 20.82], [0.0, 5.41, 22.21], [3.01, 5.25, 22.21], [3.01, 3.2, 22.33], [0.0, 7.46, 22.33], [0.0, 0.98, 22.44], [3.01, 1.15, 22.44], [3.01, 6.39, 23.84], [0.0, 4.26, 23.84], [1.51, 1.07, 23.84], [4.52, 1.07, 23.84], [4.41, 3.12, 23.84], [4.64, 7.54, 23.84], [1.62, 3.12, 23.84], [1.39, 7.54, 23.84], [3.01, 1.15, 25.23], [0.0, 0.98, 25.23], [0.0, 7.46, 25.34], [3.01, 3.2, 25.34], [3.01, 5.25, 25.46], [0.0, 5.41, 25.46], [6.03, 2.12, 26.87], [3.02, 8.52, 26.86], [4.52, 5.33, 26.84], [1.5, 5.32, 26.84], [1.4, 7.36, 26.85], [1.61, 3.27, 26.83], [4.65, 7.38, 26.87], [4.4, 3.27, 26.86], [6.02, 5.42, 28.23], [3.01, 5.22, 28.19], [2.98, 3.19, 28.34], [0.01, 7.46, 28.42], [0.02, 0.98, 28.51], [2.98, 1.14, 28.51], [3.08, 6.53, 29.63], [5.97, 4.37, 29.89], [1.47, 1.05, 29.91], [4.53, 1.11, 29.86], [4.32, 3.18, 29.85], [4.62, 7.66, 29.79], [1.52, 3.14, 29.8], [1.43, 7.55, 29.89], [3.03, 1.28, 31.22], [2.94, 3.32, 31.29], [2.88, 5.42, 31.23], [2.73, 1.54, 50.39], [2.49, 4.88, 50.27], [4.0, 7.3, 49.78], [1.85, 6.83, 49.68], [4.32, 0.85, 49.33], [4.31, 5.12, 49.26], [1.25, 2.78, 49.7], [4.64, 3.11, 48.7], [0.33, 0.82, 48.77], [0.1, 5.78, 48.49], [2.83, 6.0, 47.79], [3.31, 0.83, 47.44], [1.6, 3.11, 47.53], [3.86, 2.84, 46.68], [1.16, 5.13, 46.77], [1.21, 0.92, 46.81], [4.6, 7.17, 46.7], [0.84, 7.44, 46.1], [5.17, 5.16, 45.87], [5.49, 1.6, 45.67], [2.39, 1.59, 45.06], [2.16, 5.17, 44.88], [3.89, 7.41, 44.59], [1.54, 7.08, 44.0], [4.17, 0.93, 43.99], [4.17, 5.19, 43.97], [0.78, 2.81, 43.97], [4.46, 3.15, 43.37], [0.16, 0.91, 43.09], [5.95, 5.85, 42.9], [2.94, 5.85, 42.28], [3.17, 0.9, 42.09], [1.45, 3.14, 41.81], [3.8, 2.81, 41.22], [1.16, 5.19, 41.22], [1.16, 0.93, 41.19], [4.55, 7.08, 41.19], [0.88, 7.41, 40.59], [5.18, 5.17, 40.3], [5.41, 1.59, 40.12], [2.39, 1.59, 39.51], [2.16, 5.17, 39.32], [3.89, 7.41, 39.04], [1.54, 7.08, 38.44], [4.17, 0.93, 38.44], [4.17, 5.19, 38.41], [0.78, 2.81, 38.41], [4.46, 3.15, 37.81], [0.16, 0.91, 37.53], [5.95, 5.85, 37.35], [2.96, 5.81, 36.75], [3.2, 0.92, 36.54], [1.52, 3.17, 36.27], [3.68, 2.89, 35.72], [1.21, 5.25, 35.64], [1.2, 0.79, 35.66], [4.65, 7.07, 35.67], [0.81, 7.35, 35.12], [5.19, 5.14, 34.83], [5.57, 1.52, 34.39], [2.27, 1.52, 34.0], [2.12, 5.04, 33.74], [4.03, 7.34, 33.46], [1.33, 6.59, 32.34], [4.02, 0.82, 33.03], [4.21, 5.27, 32.96], [0.59, 2.62, 32.85], [4.33, 3.11, 32.74], [5.98, 1.1, 31.41], [5.93, 5.2, 31.67]], "largest_force_eV_per_A": 0.063}, "notes_on_the_results": {"warnings": ["Alone, the slab of MgRh₂O₄ has states deep in its gap, as a face that isn't fully reconstructed does. Its bare levels, the dipole and the work may therefore be far from a real surface's, and so may the line-up where the crystals hardly bond.", "The crystals have begun to react or mix, and the values include that. These atoms have lost at least half of their shortest bonds to their own crystal, and are bonded to the other: 1 Bi of BiInO₃ (from O to O).", "Alone, the slab of MgRh₂O₄ has rearranged, moving an atom of O by 1.3 Å. Its bare levels are that slab's, and the work is measured against it.", "The comparison with measurements had no search of the whole zone, and took every spin–orbit shift from r²SCAN, so it doesn't test how the edges of BiInO₃ are found here."]}, "run_times": ["structure search with the learned potential PET-MAD and D3 (182 atoms): 832 s on 16 vCPUs (AMD EPYC).", "r²SCAN+rVV10 potentials and edges of a bulk crystal in our DFT code, 2 runs (14 to 20 atoms): 6 to 10 s each on 16 vCPUs (AMD EPYC).", "HSE06 band edges of a bulk crystal in our DFT code (14 atoms): 12 s on 16 vCPUs (AMD EPYC).", "HSE06 band edges of a bulk crystal in our DFT code (20 atoms): 13 s on 60 vCPUs (AMD EPYC).", "r²SCAN+rVV10 relaxation of a slab in our DFT code, 7 runs (70 to 182 atoms): 62 to 1,630 s each on 16 vCPUs (AMD EPYC, Intel Xeon).", "r²SCAN+rVV10 single point of a slab in our DFT code, 7 runs (70 to 182 atoms): 62 to 1,015 s each on 16 vCPUs (AMD EPYC, Intel Xeon).", "HSE06 band edges of MgRh₂O₄, at listed points and over the zone, in our DFT code (14 atoms): 19 s on 16 vCPUs (AMD EPYC).", "HSE06 band edges of BiInO₃, at listed points and over the zone, in our DFT code (20 atoms): 39 s on 16 vCPUs (Intel Xeon).", "HSE06 band edges of BiInO₃ over the zone, without and with spin–orbit coupling, each started from r²SCAN, in our DFT code (20 atoms): 426 s on 16 vCPUs (Intel Xeon)."]}